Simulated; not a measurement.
{"formula": "Lu5Si3O", "space_group": "I4/mcm", "property": "a calculation that gave no result", "of": {"calculation": "the Boltzmann equation for a metal", "settings": {"spin-orbit": false, "functional": "r2SCAN"}}, "method": {"name": "An attempt at harmonic phonons and their coupling to the electrons by linear response in r²SCAN, without spin–orbit coupling, and then at the Boltzmann equation", "program": "dft"}, "caution": "The crystal's structure or ground state is in some doubt; see the notes after the results.", "structure": {"cell": {"a": 7.497, "c": 13.017}, "sites": [["Lu", "4c", 0, 0, 0], ["Lu", "16l", 0.1559, 0.6559, 0.1441], ["Si", "4a", 0, 0, 0.25], ["Si", "8h", 0.3602, 0.8602, 0], ["O", "4b", 0, 0.5, 0.25]], "relaxed_in": "r²SCAN", "starting_structure": "a guess, made by putting other elements into a known structure and scaling its cell"}, "ground_state": {"method": "r²SCAN", "program": "dft", "energy_above_hull_meV_per_atom": 34, "magnetic_order": "ferromagnetic"}, "notes_on_the_results": {"notes": ["It was stopped before it finished.", "The remaining notes are on the crystal's structure and ground state.", "DFT often gives a metal weak moments that the real one lacks, so this one's may not be real."]}, "run_times": {"this_calculation": ["r²SCAN single point (18 atoms, 3×3×3 k-mesh): 19 s on 4 vCPUs (Intel Xeon).", "r²SCAN single point (18 atoms, 245 k-points): 19 s on 16 vCPUs (Intel Xeon).", "r²SCAN relaxation (18 atoms, 5×5×5 k-mesh, 4 steps): 10 s on 16 vCPUs (Intel Xeon).", "r²SCAN DFPT electron–phonon coupling with its ground state, Boltzmann resistivity and Eliashberg equations, unfinished (18 atoms, 243 k-points, 9-point q-mesh): 20 h on 60 vCPUs (Intel Xeon).", "Together these used 1200 vCPU-hours."]}}